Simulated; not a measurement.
{"property": "nucleation of a metal on a surface: a small cluster, flat against heaped", "metal": "W", "atoms": 4, "substrate": "a free monolayer of MoS₂, with one top S in 16 missing", "series": ["W clusters on a free monolayer of MoS₂, with one top S in 16 missing, by the number of atoms", "Clusters of 4 atoms on a free monolayer of MoS₂, with one top S in 16 missing, by the metal", "Clusters of 4 W atoms, by the substrate"], "slab": "The sheet has the bulk crystal's lattice, and one atom is held so that it can't drift. Its cell has 47 atoms.", "method": "Plane-wave PAW DFT, with a dipole correction, a 2×2 k-mesh and 0.03 eV of Gaussian smearing, from which the energies are extrapolated to none. r²SCAN+rVV10 (cutoff 450 eV) chose the structures. PBEsol (420 eV) and rev-vdW-DF2 (420 eV) relaxed those again wherever they give a value, with no wider search. All are on r²SCAN+rVV10's lattice. HSE06+D3(BJ) (420 eV) gives single points on r²SCAN+rVV10's structures. In the DFT code each final energy had a search for lower electronic states with collinear spins, which doesn't try every magnetic order. There is no spin–orbit, zero-point or thermal term, and no vibrations were calculated. The free atom is in each method's lowest state, which needn't be the real atom's.", "search": "The learned potentials PET-MAD-S v1.6.0 and PET-OMat-S v1.0.0 (with D3) and a third one relaxed 450 random, grown and altered starts, and any that split or came within 4.3 Å of its periodic image was dropped. r²SCAN+rVV10 at 450 eV on a 1×1 k-mesh shifted off Γ began to relax 20 of their low structures, and went on with 6, of which 4 had the full settings. A potential also chose some of the relaxations' steps, but every structure here ends on DFT's own forces (at most 0.06 eV/Å, or 0.08 in the other relaxed methods).", "definitions": "A cluster is heaped if an atom sits on top of others, or stands over 1.2 Å above one and clearly further from the slab, so an upright one counts. Any other is called flat, and can be tilted, puckered or even three-dimensional. Either may be a saddle. One under which a bond of the slab has parted counts apart, as reacted. Reactions, alloying and defects weren't searched for. But for their difference, the energies are of the lower of flat and heaped, and a positive binding is a gain.", "known_errors": "This method missed our own marks against measurements. In r²SCAN+rVV10, dimers' binding on metals had a median error of 47% (0.09 eV; always guessing the measured median gives 34%), too strong in 6 of 14, with the right sign in 10 of 11 changes over 0.1 eV. Lone atoms' binding, nearly all on metals, had a median error of 26% (0.53 eV; always guessing the measured median gives 15%), too strong in 21 of 26, with the right sign in 48 of 62 changes over 0.1 eV. Whether the flat cluster of six is the lower gave the observed wetting in 50 of 59 pairs, and wrongly said 'wets' in 9 and 'does not wet' in 0, while guessing that metals alone are wetted gets 50. No nitride, silica or passivated face was among these. A search of twice the effort from another seed, on 25 random pairs of this sort, ended over 0.1 eV lower for 8 of 129 structures and as much higher for 1 (by at most 1.2 eV, or 11% of that one's binding against free atoms). It found 6 forms that the first hadn't, and missed 3. With a denser mesh (and a metal one layer thicker) or a wider sheet, the binding per atom of 12 clusters of four against free atoms moved by at most 0.09 eV (2%). Heaped less flat moved by at most 0.11 eV (10% of its mean size), but for one case whose new search missed the lowest heap, by 2.0 eV.", "doubts": ["The lone adatom sits in the cell's one vacancy, so a binding against lone adatoms or smaller clusters sets one cluster on one vacancy against parts that each have their own. It's far weaker than the binding of an atom that arrives over the perfect sheet, and a negative value doesn't mean that the atoms repel.", "Some of these results are doubtful; see the notes after them."], "note": "Its flat form's atoms differ in height by 1.6 Å, so that form isn't a level layer.", "energies_eV": {"heaped less flat, for the whole cluster (positive if flat is lower)": {"r²SCAN+rVV10": -0.69, "PBEsol": -0.6, "rev-vdW-DF2": -0.54, "HSE06+D3(BJ)": -0.72}, "binding per atom, against lone adatoms": {"r²SCAN+rVV10": 0.58, "PBEsol": 0.74, "rev-vdW-DF2": 0.74, "HSE06+D3(BJ)": 0.27}, "binding of the last atom, against a lone adatom": {"r²SCAN+rVV10": 1.24, "PBEsol": 1.39, "rev-vdW-DF2": 1.46}, "energy per atom over the bulk metal": {"r²SCAN+rVV10": 3.08, "PBEsol": 2.93, "rev-vdW-DF2": 2.84}, "binding per atom, against free atoms": {"r²SCAN+rVV10": 5.27, "PBEsol": 6.21, "rev-vdW-DF2": 5.89, "HSE06+D3(BJ)": 5.4}, "binding against two clusters, of 2 and 2 atoms": {"r²SCAN+rVV10": 1.54, "PBEsol": 1.56, "rev-vdW-DF2": 1.67, "HSE06+D3(BJ)": 1.29}}, "agreement_on_the_sign": {"heaped less flat, for the whole cluster (positive if flat is lower)": "all 4 methods agree", "binding per atom, against lone adatoms": "all 4 methods agree"}, "reacted_over_the_lowest_intact_in_r²SCAN+rVV10_eV": -1.79, "structures_in_r²SCAN+rVV10": {"surface_cell_ang": [[12.69, 0.0], [-6.35, 10.99]], "flat": {"shape": "planar", "raised_atoms": 0, "distances_between_neighbours_ang": [2.28, 2.38, 2.4, 2.42, 2.89], "each_atom's_nearest_in_the_slab_ang": ["S 2.42", "S 2.65, Mo 2.66, S 2.71, Mo 2.94, Mo 2.97", "S 2.34, S 2.54", "S 2.42"], "heights_over_the_clean_slab's_highest_atom_but_H_ang": [2.0, 0.45, 1.49, 2.05], "largest_move_of_a_slab_atom_but_H_ang": 0.25, "bader_charge_e": 1.43, "atoms'_Hirshfeld_moments_muB": [-0.5, 0.1, -0.3, 0.7], "moment_of_the_cell_muB": 0.0, "highest_filled_and_lowest_empty_level_on_the_mesh_from_the_vacuum_eV": [-4.43, -3.89], "binding_within_the_cluster_lifted_off_and_frozen_eV": 12.76, "binding_of_that_frozen_cluster_to_the_slab_eV": 7.65, "distance_to_its_periodic_image_ang": 9.5, "atoms_from_its_middle_ang": ["W 1.53 -0.77 0.50", "W -0.28 -1.02 -1.05", "W -1.74 0.53 0.00", "W 0.49 1.26 0.55"], "nearest_slab_atoms_ang": ["S -1.96 2.29 -1.53", "S 2.74 -0.50 -1.57", "S 1.20 2.21 -1.57", "S -3.53 -0.45 -1.51", "S -1.85 -3.09 -1.58", "Mo -0.34 -2.37 -3.34", "S 1.22 -3.20 -1.67", "Mo 1.20 0.40 -3.16", "Mo -1.91 0.41 -3.08"]}, "heaped": {"shape": "three-dimensional", "raised_atoms": 1, "distances_between_neighbours_ang": [2.39, 2.4, 2.42, 2.42, 2.61, 2.65], "each_atom's_nearest_in_the_slab_ang": ["S 2.42, S 2.59", "S 2.42, S 2.59", "S 2.56, S 2.56, Mo 2.63", "S 4.30"], "heights_over_the_clean_slab's_highest_atom_but_H_ang": [1.52, 1.52, 0.45, 3.06], "largest_move_of_a_slab_atom_but_H_ang": 0.31, "bader_charge_e": 1.44, "atoms'_Hirshfeld_moments_muB": [0.2, 0.2, 0.0, -0.4], "moment_of_the_cell_muB": 0.0, "highest_filled_and_lowest_empty_level_on_the_mesh_from_the_vacuum_eV": [-4.31, -3.85], "binding_within_the_cluster_lifted_off_and_frozen_eV": 12.96, "binding_of_that_frozen_cluster_to_the_slab_eV": 8.14, "distance_to_its_periodic_image_ang": 10.1, "atoms_from_its_middle_ang": ["W 1.30 0.75 -0.12", "W -1.31 0.75 -0.12", "W 0.00 -0.98 -1.19", "W 0.00 -0.53 1.42"], "nearest_slab_atoms_ang": ["S -1.57 2.58 -1.68", "S 1.57 2.58 -1.68", "S -1.55 -2.91 -1.80", "S 1.55 -2.91 -1.80", "S -3.15 -0.20 -1.66", "S 3.15 -0.20 -1.66", "Mo 0.00 -2.17 -3.53", "Mo -1.55 0.68 -3.24", "Mo 1.55 0.68 -3.24"]}, "reacted": {"shape": "planar", "distances_between_neighbours_ang": [2.37, 2.43, 2.54, 2.65, 2.73], "each_atom's_nearest_in_the_slab_ang": ["S 2.40", "S 2.28, S 2.32", "S 2.45, Mo 2.60, S 2.65, Mo 2.74", "S 2.37, S 2.45, Mo 2.66, S 2.69"], "heights_over_the_clean_slab's_highest_atom_but_H_ang": [1.5, 1.53, 0.29, 0.41], "slab_bonds_parted": {"Mo–S": 3}, "largest_move_of_a_slab_atom_but_H_ang": 2.66, "bader_charge_e": 2.16, "atoms'_Hirshfeld_moments_muB": [0.5, -0.2, -0.1, -0.1], "moment_of_the_cell_muB": 0.0, "highest_filled_and_lowest_empty_level_on_the_mesh_from_the_vacuum_eV": [-4.72, -4.4], "distance_to_its_periodic_image_ang": 9.3, "atoms_from_its_middle_ang": ["W 1.75 0.86 0.57", "W -0.67 1.01 0.60", "W 0.79 -0.93 -0.64", "W -1.87 -0.93 -0.52"], "nearest_slab_atoms_ang": ["S -0.54 2.54 -1.09", "S -2.40 -0.14 1.64", "S 2.60 2.49 -0.97", "S -0.57 -2.92 -1.14", "Mo 1.05 -2.16 -2.92", "S 2.51 -2.88 -1.13", "Mo -2.13 -2.13 -2.88", "S -3.63 -2.87 -1.14", "Mo -0.55 0.52 -2.55", "Mo 2.58 0.61 -2.53", "S 4.18 -0.28 -0.98", "Mo -3.66 0.58 -2.55"]}}, "states_in_HSE06+D3(BJ)": {"flat": {"moment_of_the_cell_muB": 0.0, "highest_filled_and_lowest_empty_level_on_the_mesh_from_the_vacuum_eV": [-4.44, -3.65]}, "heaped": {"moment_of_the_cell_muB": 0.0, "highest_filled_and_lowest_empty_level_on_the_mesh_from_the_vacuum_eV": [-4.41, -3.57]}, "clean slab": {"band_edges_from_the_vacuum_on_a_3x3_mesh_through_Gamma_eV": [-6.25, -4.62]}, "D3's_part_of_heaped_less_flat_which_can_jump_with_coordination_eV": 0.13}, "lone_adatom": {"binding_against_the_free_atom_eV": {"r²SCAN+rVV10": 4.7, "PBEsol": 5.47, "rev-vdW-DF2": 5.15, "HSE06+D3(BJ)": 5.13}, "in_r²SCAN+rVV10": {"each_atom's_nearest_in_the_slab_ang": ["Mo 2.52, Mo 2.53, S 2.56, S 2.57"], "heights_over_the_clean_slab's_highest_atom_but_H_ang": [0.12], "largest_move_of_a_slab_atom_but_H_ang": 0.17, "bader_charge_e": 0.55, "atoms'_Hirshfeld_moments_muB": [1.5], "moment_of_the_cell_muB": 2.0, "highest_filled_and_lowest_empty_level_on_the_mesh_from_the_vacuum_eV": [-4.74, -4.24]}}, "free_atom's_unpaired_electrons": {"r²SCAN+rVV10": 6.0, "PBEsol": 6.0, "rev-vdW-DF2": 6.0, "HSE06+D3(BJ)": 6.0}, "bulk_metal_cohesive_energy_eV": {"r²SCAN+rVV10": 8.35, "PBEsol": 9.14, "rev-vdW-DF2": 8.73}, "clean_slab_in_r²SCAN+rVV10": {"band_edges_from_the_vacuum_on_a_3x3_mesh_through_Gamma_eV": [-6.02, -4.85]}, "other_runs": "Those of the lone adatom, the clean slab and the other references are in this pair's record of two atoms, and each smaller cluster's in its own.", "notes_on_the_results": {"doubts": ["With 2, 3 and 4 W a reacted structure lies lower in r²SCAN+rVV10, so the intact ones that the energies use are only metastable."]}, "run_times": ["relaxations with a learned potential, and not DFT, 5 runs (51 atoms): 1 to 15 s each on one shared H100.", "search for a cluster's structures on the learned potential PET-MAD-S v1.6.0 (51 atoms): 195 s on 8 vCPUs (Intel Xeon).", "search for a cluster's structures on the learned potential PET-OMat-S v1.0.0 (51 atoms): 170 s on 8 vCPUs (Intel Xeon).", "r²SCAN+rVV10 points of a first look at a cluster, in the DFT code, 13 runs (51 atoms): 121 to 775 s each on 8 vCPUs (AMD EPYC, Intel Xeon).", "r²SCAN+rVV10 points of a first look at a cluster (first steps chosen on PET-MAD-S v1.6.0, corrected to them), in the DFT code, 4 runs (51 atoms): 154 to 257 s each on 8 vCPUs (AMD EPYC, Intel Xeon).", "r²SCAN+rVV10 points of a first look at a cluster (first steps chosen on PET-OMat-S v1.0.0, corrected to them), in the DFT code, 3 runs (51 atoms): 158 to 289 s each on 8 vCPUs (AMD EPYC, Intel Xeon).", "r²SCAN+rVV10 points that relax a cluster (first steps chosen on PET-MAD-S v1.6.0, corrected to them), in the DFT code (51 atoms): 197 s on 8 vCPUs (AMD EPYC).", "r²SCAN+rVV10 points that relax a cluster, in the DFT code, 4 runs (51 atoms): 168 to 518 s each on 8 vCPUs (AMD EPYC, Intel Xeon).", "r²SCAN+rVV10 points that relax a cluster (first steps chosen on PET-OMat-S v1.0.0, corrected to them), in the DFT code (51 atoms): 288 s on 8 vCPUs (AMD EPYC).", "r²SCAN+rVV10 points that relax a cluster, with the search for lower states (first steps chosen on PET-MAD-S v1.6.0, corrected to them), in the DFT code (51 atoms): 469 s on 16 vCPUs (Intel Xeon).", "r²SCAN+rVV10 points that relax a cluster, with the search for lower states, in the DFT code, 3 runs (51 atoms): 238 to 356 s each on 16 vCPUs (AMD EPYC).", "PBEsol points that relax a cluster, with the search for lower states (first steps chosen on PET-MAD-S v1.6.0, corrected to them), in the DFT code (51 atoms): 479 s on 16 vCPUs (Intel Xeon).", "rev-vdW-DF2 points that relax a cluster, with the search for lower states (first steps chosen on PET-MAD-S v1.6.0, corrected to them), in the DFT code (51 atoms): 210 s on 16 vCPUs (AMD EPYC).", "HSE06+D3(BJ) single point of a cluster on its slab, with the search for lower states, in the DFT code, 2 runs (51 atoms): 606 to 1,017 s each on 32 vCPUs (AMD EPYC).", "r²SCAN+rVV10 single points of a cluster lifted off its slab, with the search for lower states, in the DFT code, 2 runs (4 atoms): 124 to 907 s each on 8 vCPUs (AMD EPYC, AMD EPYC 9755).", "PBEsol points that relax a cluster, with the search for lower states, in the DFT code (51 atoms): 392 s on 16 vCPUs (Intel Xeon).", "rev-vdW-DF2 points that relax a cluster, with the search for lower states, in the DFT code (51 atoms): 307 s on 16 vCPUs (AMD EPYC)."]}